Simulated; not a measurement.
{"material": "P-4m2 InGaP₂(100) [zincblende (110)] on R3m BaTiO₃(11-20)", "family": "junctions of semiconductors and insulators", "design": {"substrate": "BaTiO3 R3m", "film": "InGaP2", "fit": 1}, "method": "One abrupt interface between two stoichiometric slabs in vacuum, at 0 K, with the film strained to the substrate. Indices are on the axes of each space group's standard setting. Each crystal was relaxed beforehand in r²SCAN+rVV10 in VASP. The learned potential PET-MAD ranked its faces and endings, and with D3 chose the arrangement, and but for magnetic metals and some other magnets set the film's thinning and inner displacements and each slab's far face, which DFT holds as they are. r²SCAN+rVV10 in our DFT code (PAW, 480 eV, dipole correction) relaxed up to 6 Å on each side of the interface, and the same atoms of each slab alone, for up to three pairs of endings. The values are those of the pair with the highest work of separation less the cost of its two cuts, which is the potential's less what the bare slabs gain in DFT. Band edges are those of the unstrained bulk crystals in HSE06, plus any spin–orbit shift from r²SCAN in VASP, lined up by the atoms' potentials in each slab's middle, and followed to the interface along any field there.", "check_against_measurements": {"summary": "The valence offsets were compared with published measurements on 103 pairs, whatever face was measured, and the conduction offsets on 40, many of them derived from measured gaps. They were 0.91 and 0.93 eV off (root mean square). Half of the valence offsets were within 0.38 eV, but 19 missed by over 1 eV, and the worst by 3.9 eV. Sorted afterwards, those with a face that is said to be made neutral by a partly filled plane, or with a warning of a field, did no better than predicting no change, and those with a gap of over 6 eV were about 1.2 eV off. The work and the dipole are unchecked. About a fifth of the library was added after this comparison: most of its magnets, ordered alloys and semimetals, every crystal of over 24 atoms, and those with Pr, Nd or a noble gas.", "properties": {"valence offset": {"bar": "missed, with a mean error in a change of 0.92 eV, against a bar of 0.35 and 1.76 for predicting no change", "least_change_taken_as_resolved": "0.95 eV"}, "conduction offset": {"bar": "missed, with a mean error in a change of 0.70 eV, against a bar of 0.35 and 1.42 for predicting no change", "least_change_taken_as_resolved": "0.95 eV"}}}, "warnings": ["Under this face, InGaP₂'s ordered cell has planes with unlike shares of In and Ga, where a random alloy's are alike. So its bare levels and the values belong to this ordering and ending, and needn't be the alloy's.", "InGaP₂ is a small ordered cell, which stands for a crystal whose mixed atoms are usually disordered. Its gap and band edges may differ from a random one's by a few tenths of an eV.", "Nothing tests how far the two crystals would react in time, or whether this interface could be grown. Other faces, endings or oxygen contents can give very different values."], "caution": "Some of these results are doubtful; see the notes after them.", "substrate": {"formula": "BaTiO3", "space_group": "R3m", "lattice_lengths_A": [5.654, 5.654, 6.944], "face": "(11-20)", "cells_in_the_ending": 1, "outer_planes_before_relaxing": "O, BaTiO at 1.4 Å, O₂ at 2.8 Å (the cut goes through a plane of O₂, and leaves it partly filled, with O)", "on_the_relaxed_bare_face": "each element's outermost atom lies at a depth of 0.0 Å for O, 1.0 Å for Ba and 1.2 Å for Ti", "hse06_gap_eV": 3.67, "r2scan_rvv10_gap_without_spin_orbit_coupling_eV": 2.6, "spin_orbit_coupling_included": true, "bare_ionisation_energy_eV": 7.02, "bare_electron_affinity_eV": 3.35}, "film": {"formula": "InGaP2", "space_group": "P-4m2", "lattice_lengths_A": [3.985, 3.985, 5.709], "face": "(100)", "cells_in_the_ending": 1, "outer_planes_before_relaxing": "InP, GaP at 2.0 Å", "on_the_relaxed_bare_face": "each element's outermost atom lies at a depth of 0.0 Å for P, 0.6 Å for In and 2.1 Å for Ga", "note": "The lattice lengths are the unstrained crystal's, and the bare levels the strained film's.", "hse06_gap_eV": 1.78, "r2scan_rvv10_gap_without_spin_orbit_coupling_eV": 1.39, "spin_orbit_coupling_included": true, "bare_ionisation_energy_eV": 5.41, "bare_electron_affinity_eV": 3.63}, "fit": "1 cell of InGaP₂(100) on 1 of BaTiO₃(11-20), with [010] along [1-10-1], in 22.7 Å² and 59 atoms; the film is strained by +0.4% and −0.8% in the plane and +0.4% along its normal", "values": {"valence_offset_eV": 3.28, "conduction_offset_eV": 1.39, "work_of_separation_J_per_m2": 1.18, "shortest_distance_across_A": 2.21, "interface_dipole_eV": 1.68, "alignment": "staggered (type II), with the lower conduction edge in BaTiO₃ and the higher valence edge in InGaP₂"}, "standard_errors": {"valence_offset_eV": 0.21, "conduction_offset_eV": 0.21, "interface_dipole_eV": 0.3, "shortest_distance_across_A": 0.12}, "definitions": {"valence_offset_eV": "The film's valence edge less the substrate's.", "conduction_offset_eV": "The film's conduction edge less the substrate's.", "work_of_separation_J_per_m2": "The energy to part the interface into two relaxed slabs, with the film still strained.", "shortest_distance_across_A": "The shortest distance between an atom of the substrate and one of the film.", "interface_dipole_eV": "How far joining raises the film's levels against the substrate's, from where a common vacuum level puts them.", "standard_errors": "Rough allowances for tied endings, a field in a slab, charge in r²SCAN's bands or a semimetal's gap on the k-mesh. They aren't statistical, and leave out the method's own error."}, "search": ["the learned potential PET-MAD, with D3's dispersion, relaxed 32 placings of 2 pairs of endings, and has a work of separation of 1.25 J/m² for this one", "BaTiO₃ ends, before relaxing and in one cell of its face, in O, BaTiO at 1.4 Å, O₂ at 2.8 Å (the cut goes through a plane of O₂, and leaves it partly filled, with O)", "InGaP₂ ends, before relaxing and in one cell of its face, in InP, GaP at 2.0 Å", "InGaP₂'s indices are on its ordered cell's axes, and its (100) is the (110) face of its parent zincblende"], "other_endings": ["in the same DFT with InGaP₂ ending in GaP, InP at 2.0 Å, which ranks 0.00 J/m² behind: valence offset +3.37 eV, conduction offset +1.48 eV, dipole +2.11 eV and work of separation 1.17 J/m², with a bare ionisation energy of 5.76 eV for InGaP₂ and Ga–O nearest across (its joined cell's furthest atom, of Ba, moved 0.27 Å; less sure, for charge in r²SCAN's own bands)", "another pair of endings ties with the first, in this ranking or in the potential's alone, so its values could have come first"], "bonding": "shortest distance across 2.21 Å (In–O, the film's atom first); contacts within 1.17 times their covalent radii and 0.7 Å of both atoms' shortest: In–O 4.4 per nm² at 2.21 Å, P–Ba 4.4 per nm² at 3.23 Å", "structure": {"cell_A": [[4.002, 0.0, 0.0], [0.015, 5.664, 0.0], [0.0, 0.0, 57.6]], "symbols": "O Ba Ti O O O Ba Ti O O O Ba Ti O O O Ba Ti O O O Ba Ti O O O Ba Ti O O O Ba Ti O O Ga P In P Ga P In P Ga P In P Ga P In P Ga P In P Ga P In P", "substrate_atoms": 35, "positions_from_the_learned_potential_A": [[1.98, 4.23, 7.06], [4.0, 5.64, 8.09], [2.0, 3.03, 8.31], [3.96, 2.67, 8.23], [1.97, 4.16, 9.72], [1.96, 1.24, 9.57], [4.01, 2.82, 11.09], [2.06, 0.08, 11.03], [3.94, 5.61, 11.03], [1.96, 1.34, 12.45], [1.97, 4.17, 12.49], [4.01, 5.66, 13.88], [2.05, 2.89, 13.88], [3.94, 2.77, 13.88], [1.97, 4.17, 15.28], [1.96, 1.34, 15.31], [4.01, 2.83, 16.71], [2.04, 0.05, 16.71], [3.95, 5.6, 16.71], [1.96, 1.34, 18.1], [1.97, 4.17, 18.14], [4.01, 5.66, 19.53], [2.05, 2.89, 19.53], [3.94, 2.77, 19.53], [1.97, 4.16, 20.94], [1.96, 1.33, 21.03], [0.01, 2.79, 22.31], [2.07, 0.03, 22.39], [3.93, 5.58, 22.4], [1.93, 1.19, 23.91], [1.97, 4.12, 23.73], [4.01, 5.53, 25.45], [2.07, 2.87, 25.02], [3.92, 2.64, 25.07], [1.94, 3.96, 26.48], [3.93, 5.63, 49.85], [1.93, 4.6, 50.54], [1.92, 3.18, 48.4], [3.92, 1.64, 48.23], [3.92, 0.31, 46.25], [1.93, 4.68, 46.32], [1.92, 3.17, 44.29], [3.92, 1.63, 44.29], [3.92, 0.34, 42.29], [1.93, 4.71, 42.29], [1.92, 3.17, 40.29], [3.92, 1.63, 40.29], [3.92, 0.34, 38.29], [1.93, 4.71, 38.29], [1.92, 3.17, 36.29], [3.92, 1.63, 36.29], [3.92, 0.34, 34.29], [1.93, 4.71, 34.29], [1.92, 3.18, 32.27], [3.92, 1.63, 32.32], [3.92, 0.37, 30.29], [1.93, 4.73, 30.28], [1.92, 3.02, 28.43], [3.92, 1.52, 28.27]], "relaxed_positions_A": [[1.98, 4.23, 7.06], [4.0, 5.64, 8.09], [2.0, 3.03, 8.31], [3.96, 2.67, 8.23], [1.97, 4.16, 9.72], [1.96, 1.24, 9.57], [4.01, 2.82, 11.09], [2.06, 0.08, 11.03], [3.94, 5.61, 11.03], [1.96, 1.34, 12.45], [1.97, 4.17, 12.49], [4.01, 5.66, 13.88], [2.05, 2.89, 13.88], [3.94, 2.77, 13.88], [1.97, 4.17, 15.28], [1.96, 1.34, 15.31], [4.01, 2.83, 16.71], [2.04, 0.05, 16.71], [3.95, 5.6, 16.71], [1.96, 1.34, 18.1], [1.97, 4.17, 18.14], [4.01, 5.66, 19.53], [2.05, 2.89, 19.53], [3.94, 2.77, 19.53], [1.97, 4.16, 20.92], [1.96, 1.34, 21.01], [0.01, 2.8, 22.32], [2.07, 0.04, 22.4], [3.93, 5.59, 22.37], [1.94, 1.19, 23.89], [1.97, 4.13, 23.71], [4.01, 5.55, 25.45], [2.06, 2.9, 25.02], [3.93, 2.67, 25.04], [1.95, 4.0, 26.45], [3.92, 5.64, 49.84], [1.92, 4.6, 50.54], [1.91, 3.19, 48.39], [3.91, 1.65, 48.22], [3.91, 0.32, 46.24], [1.92, 4.68, 46.31], [1.91, 3.18, 44.28], [3.91, 1.64, 44.28], [3.91, 0.35, 42.28], [1.92, 4.72, 42.28], [1.91, 3.18, 40.28], [3.91, 1.64, 40.28], [3.91, 0.35, 38.28], [1.92, 4.72, 38.28], [1.91, 3.18, 36.28], [3.91, 1.64, 36.28], [3.91, 0.35, 34.28], [1.92, 4.72, 34.28], [1.91, 3.19, 32.27], [3.91, 1.65, 32.29], [3.9, 0.38, 30.27], [1.92, 4.74, 30.27], [1.91, 3.03, 28.44], [3.91, 1.53, 28.23]], "largest_force_eV_per_A": 0.009}, "notes_on_the_results": {"warnings": ["BaTiO₃'s bare levels, and so the dipole, are those of its partly filled plane, and may be far from a real surface's. So may the line-up, where the crystals hardly bond.", "In r²SCAN's narrower gaps the two crystals' bands overlap, so charge that passes between them may make the offsets too small."]}, "run_times": ["structure search with the learned potential PET-MAD and D3 (59 atoms): 112 s on 16 vCPUs (Intel Xeon).", "r²SCAN+rVV10 potentials and edges of a bulk crystal in our DFT code, 2 runs (4 to 5 atoms): 5 to 8 s each on 16 vCPUs (AMD EPYC, Intel Xeon).", "HSE06 band edges of a bulk crystal in our DFT code, 2 runs (4 to 5 atoms): 6 to 8 s each on 16 vCPUs (AMD EPYC).", "r²SCAN+rVV10 relaxation of a slab in our DFT code, 5 runs (24 to 59 atoms): 47 to 276 s each on 16 vCPUs (AMD EPYC, Intel Xeon).", "r²SCAN+rVV10 single point of a slab in our DFT code, 5 runs (24 to 59 atoms): 22 to 73 s each on 16 vCPUs (Intel Xeon)."]}